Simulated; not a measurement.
{"series": "Thermal ALD from RuCp2 and CH3OH", "what_changes": "the film or its face", "about": "These values are gathered from the members' own records, and the series may have further members that aren't given here. A pair of members is compared in the methods that have both. The methods disagree on it if two put it in opposite orders, each by more than any stated margin, and it's otherwise too close to tell if one is within that margin. Signs are counted likewise. A percentage is null where the mean size is within the margin. Agreement between methods doesn't show that they're right.", "quantities": [{"quantity": "the lowest temperature at which one dose of the precursor by itself leaves a C atom a nm² in broken ligands, in K", "methods_and_checks": ["Our own mean-field simulations of thermal ALD on one face of the film, every 25 °C from 50 to 650 °C, with rate constants from plane-wave DFT: rev-vdW-DF2's structures and vibrations, and each functional's single points. Doses are 10 Pa of the precursor for 2 s and 100 Pa of each co-reactant for 10 s. optB88-vdW is close kin to rev-vdW-DF2, and RPBE has no dispersion, which can give a molecule a false barrier to landing. The model has only the film's own surface and buries free carbon only where a quantity says so, so it can miss the decomposition that ends a real window. It assumes that by-products never return, so that an uphill cycle can run, that a dose of Si or B limits itself, and that just one layer of a compound film can react in a cycle, and mixes freely. It also assumes that H and a co-reactant's own species don't crowd the precursor's, though in DFT's layers they do. Many windows rest on that, so a note gives rev-vdW-DF2's value with shared crowding where it differs. Each cycle has its own list of steps, whose choice can change a carbon-bearing precursor's growth hundreds of times, and decide whether there is any. A full layer can jam, since a step's products need their whole size in it, which can give a false lack of growth. Growth can be very sensitive to those sizes: making one residue 7% smaller cut one cycle's a hundredfold, and giving fragments that differ only in H their own sizes, in place of one, moved some onsets by over 200 K, in several functionals alike. Growth counts as the film's where it's near its composition, the precursor doesn't go on depositing with its residues, and no one foreign solid stays favoured, with over one atom a nm² of its foreign elements on the face, through all the doses (in unlimited growth, the precursor's) of the last cycle, or of most of the last ones where they swing. One usually is after some dose, so a real film may be impure. Growth doesn't count as self-limited where a longer dose of the precursor, or of a co-reactant with Al or Zn, was found to raise the deposit steeply, to several layers. All four functionals put every checked deposition from a halide, a carbonyl or RuO4 too far uphill, by about half of its enthalpy's mean size, so a lack of growth, or etching, may be false even where they agree. This model missed our pass mark against published processes (70% of each outcome right, and temperatures within 50 K, better than guessing their median and 75% in order). So did an earlier version, whose cases guided its changes. It ran at its own doses, on flat faces, and is fitted to no case, but wasn't built blind to any. Growth counted, self-limited or not, at any temperature that the paper tried, unless one foreign solid stayed favoured. The figures are rev-vdW-DF2's. Its new cases are too few for a pass. Of 6 processes that grew the metal, it grew it in 3, but all of those are just old cases with one more dose. In 6 that grew an oxide or a nitride, it grew no metal, but nothing else either. For 7 precursors, its temperatures of decomposition were a mean 219 K from the published ones (42% of the absolute temperature; +162 K with its sign), or 120 K (23%; +40 K) if their carbon can become graphite, against 85 K for guessing their median. Many of the published ones are only upper bounds, and one is disputed. On the old cases, which are no test of the changes, it grew the metal in 19 of the 24 that did (RPBE in 4, and rev-vdW-DF2 in 2 if every adsorbate crowds every other), and wrongly in 3 of the 11 that didn't. It was off by 78 K (16%; +58 K) in 18 lowest reported temperatures of growth, against 47 K for guessing, and by 267 K (50%; +255 K) in 8 of decomposition, or 126 K (24%; +37 K) with graphite, against 86 K. Temperatures outside 50 to 650 °C count as those ends, and without graphite 9 of the 15 precursors didn't decompose below 650 °C. Most of the processes that grew the metal burn the ligands of Ru, Rh or Ir, and none confirms the model's growth from a chloride, or of a silicide or an aluminide. The model also missed our pass mark on published processes for Co, Cu, Ni, Pt, W and four nitrides, with no silicide or aluminide among them. They were listed beforehand, but the model was then changed after runs on closely related cycles, and a few weren't calculated. In rev-vdW-DF2 it grew the metal in 13 of 15 that did (7 if every adsorbate crowds every other, and 4 in RPBE), though two of those were only a Cu precursor's own decomposition. The count stayed at 13 until more of nitrogen's steps were added, which made it 14, but that came after these results had been seen, so the gain is no test. It grew the metal in just 2 of 12 more that had been set aside as poorer tests. It grew a conducting nitride in 2 of 10 that did, and only from 450 °C. Of 28 that gave an oxide, another nitride or nothing, it wrongly grew the conductor in 11 (4 with that crowding), and nothing in 14. With O₂ or O₃ as the only co-reactant, all 12 processes of Co, Cu, Ni and W really gave oxides, but it gave the metal in 7. It was off by a mean 122 K (23% of the absolute temperature; +89 K with its sign) in 11 lowest reported temperatures of growth, most of all on the nitrides, against 79 K for guessing their median. In 11 temperatures of decomposition, many only bounds and none on Cu or Ni, it was off by 264 K (51%; +264 K), or 135 K (26%; +84 K) with graphite, against 66 K. Those figures count as 650 °C the 2 that didn't grow below that, and the 7 that didn't decompose (1 with graphite)."], "members": [{"member": "Ru(0001)", "note": "None up to 923 K in RPBE. Perhaps lower in rev-vdW-DF2, r²SCAN+rVV10 and optB88-vdW. The precursor's carbon has no sink in the model's main runs, so any that stays shuts the face, and limits the growth by assumption. A lack of deposition by the precursor alone, or a window's upper end, is therefore no sign that it's stable. In the other limit, if its carbon can also become graphite with no barrier, which may be too easy, the precursor alone first goes on depositing at 375 °C in rev-vdW-DF2. Only bare C atoms and chains become graphite, so any other fragments can jam the face, and delay that by over 100 K.", "rev-vdW-DF2": 323.0, "r²SCAN+rVV10": 323.0, "optB88-vdW": 323.0}, {"member": "Ru(10-11)", "note": "None up to 923 K in RPBE. Perhaps lower in rev-vdW-DF2, r²SCAN+rVV10 and optB88-vdW. The precursor's carbon has no sink in the model's main runs, so any that stays shuts the face, and limits the growth by assumption. A lack of deposition by the precursor alone, or a window's upper end, is therefore no sign that it's stable. In the other limit, if its carbon can also become graphite with no barrier, which may be too easy, the precursor alone first goes on depositing at 325 °C in rev-vdW-DF2. Only bare C atoms and chains become graphite, so any other fragments can jam the face, and delay that by over 100 K.", "rev-vdW-DF2": 323.0, "r²SCAN+rVV10": 323.0, "optB88-vdW": 323.0}, {"member": "Ru(10-15)", "note": "Perhaps lower in rev-vdW-DF2, r²SCAN+rVV10, optB88-vdW and RPBE. In the model all sites are alike, and each fragment and top has the best place that was found, so on this face every site can act as the step's edge, and the terraces have no paths of their own. As the precursor lands, a ligand already lets go of much of its hold on the metal, so its binding includes that, and its first barriers aren't those of the whole molecule. Whether a search finds such a form is partly chance, and can make similar precursors' binding differ by over 2 eV. The precursor's carbon has no sink in the model's main runs, so any that stays shuts the face, and limits the growth by assumption. A lack of deposition by the precursor alone, or a window's upper end, is therefore no sign that it's stable. In the other limit, if its carbon can also become graphite with no barrier, which may be too easy, the precursor alone first goes on depositing at 300 °C in rev-vdW-DF2. Only bare C atoms and chains become graphite, so any other fragments can jam the face, and delay that by over 100 K.", "rev-vdW-DF2": 323.0, "r²SCAN+rVV10": 323.0, "optB88-vdW": 323.0, "RPBE": 323.0}], "agreement": {"margin": 25.0, "all methods but RPBE": {"on_each_member's_sign": {"agree": 3, "disagree": 0}, "on_each_pair's_order": {"agree": 0, "disagree": 0, "too_close_to_tell": 3}}, "all methods": {"on_each_member's_sign": {"agree": 3, "disagree": 0}, "on_each_pair's_order": {"agree": 0, "disagree": 0, "too_close_to_tell": 3}}, "r²SCAN+rVV10 against rev-vdW-DF2": {"on_each_member's_sign": {"agree": 3, "disagree": 0}, "on_each_pair's_order": {"agree": 0, "disagree": 0, "too_close_to_tell": 3}, "mean_difference": 0.0, "mean_absolute_difference_as_percent_of_the_mean_size": 0.0, "mean_absolute_difference_in_changes_between_members_as_percent_of_their_mean_size": null}, "optB88-vdW against rev-vdW-DF2": {"on_each_member's_sign": {"agree": 3, "disagree": 0}, "on_each_pair's_order": {"agree": 0, "disagree": 0, "too_close_to_tell": 3}, "mean_difference": 0.0, "mean_absolute_difference_as_percent_of_the_mean_size": 0.0, "mean_absolute_difference_in_changes_between_members_as_percent_of_their_mean_size": null}}}, {"quantity": "the lowest temperature at which the precursor by itself goes on depositing if its carbon can also become graphite with no barrier, in K", "methods_and_checks": ["Our own mean-field simulations of thermal ALD on one face of the film, every 25 °C from 50 to 650 °C, with rate constants from plane-wave DFT: rev-vdW-DF2's structures and vibrations, and each functional's single points. Doses are 10 Pa of the precursor for 2 s and 100 Pa of each co-reactant for 10 s. optB88-vdW is close kin to rev-vdW-DF2, and RPBE has no dispersion, which can give a molecule a false barrier to landing. The model has only the film's own surface and buries free carbon only where a quantity says so, so it can miss the decomposition that ends a real window. It assumes that by-products never return, so that an uphill cycle can run, that a dose of Si or B limits itself, and that just one layer of a compound film can react in a cycle, and mixes freely. It also assumes that H and a co-reactant's own species don't crowd the precursor's, though in DFT's layers they do. Many windows rest on that, so a note gives rev-vdW-DF2's value with shared crowding where it differs. Each cycle has its own list of steps, whose choice can change a carbon-bearing precursor's growth hundreds of times, and decide whether there is any. A full layer can jam, since a step's products need their whole size in it, which can give a false lack of growth. Growth can be very sensitive to those sizes: making one residue 7% smaller cut one cycle's a hundredfold, and giving fragments that differ only in H their own sizes, in place of one, moved some onsets by over 200 K, in several functionals alike. Growth counts as the film's where it's near its composition, the precursor doesn't go on depositing with its residues, and no one foreign solid stays favoured, with over one atom a nm² of its foreign elements on the face, through all the doses (in unlimited growth, the precursor's) of the last cycle, or of most of the last ones where they swing. One usually is after some dose, so a real film may be impure. Growth doesn't count as self-limited where a longer dose of the precursor, or of a co-reactant with Al or Zn, was found to raise the deposit steeply, to several layers. All four functionals put every checked deposition from a halide, a carbonyl or RuO4 too far uphill, by about half of its enthalpy's mean size, so a lack of growth, or etching, may be false even where they agree. This model missed our pass mark against published processes (70% of each outcome right, and temperatures within 50 K, better than guessing their median and 75% in order). So did an earlier version, whose cases guided its changes. It ran at its own doses, on flat faces, and is fitted to no case, but wasn't built blind to any. Growth counted, self-limited or not, at any temperature that the paper tried, unless one foreign solid stayed favoured. The figures are rev-vdW-DF2's. Its new cases are too few for a pass. Of 6 processes that grew the metal, it grew it in 3, but all of those are just old cases with one more dose. In 6 that grew an oxide or a nitride, it grew no metal, but nothing else either. For 7 precursors, its temperatures of decomposition were a mean 219 K from the published ones (42% of the absolute temperature; +162 K with its sign), or 120 K (23%; +40 K) if their carbon can become graphite, against 85 K for guessing their median. Many of the published ones are only upper bounds, and one is disputed. On the old cases, which are no test of the changes, it grew the metal in 19 of the 24 that did (RPBE in 4, and rev-vdW-DF2 in 2 if every adsorbate crowds every other), and wrongly in 3 of the 11 that didn't. It was off by 78 K (16%; +58 K) in 18 lowest reported temperatures of growth, against 47 K for guessing, and by 267 K (50%; +255 K) in 8 of decomposition, or 126 K (24%; +37 K) with graphite, against 86 K. Temperatures outside 50 to 650 °C count as those ends, and without graphite 9 of the 15 precursors didn't decompose below 650 °C. Most of the processes that grew the metal burn the ligands of Ru, Rh or Ir, and none confirms the model's growth from a chloride, or of a silicide or an aluminide. The model also missed our pass mark on published processes for Co, Cu, Ni, Pt, W and four nitrides, with no silicide or aluminide among them. They were listed beforehand, but the model was then changed after runs on closely related cycles, and a few weren't calculated. In rev-vdW-DF2 it grew the metal in 13 of 15 that did (7 if every adsorbate crowds every other, and 4 in RPBE), though two of those were only a Cu precursor's own decomposition. The count stayed at 13 until more of nitrogen's steps were added, which made it 14, but that came after these results had been seen, so the gain is no test. It grew the metal in just 2 of 12 more that had been set aside as poorer tests. It grew a conducting nitride in 2 of 10 that did, and only from 450 °C. Of 28 that gave an oxide, another nitride or nothing, it wrongly grew the conductor in 11 (4 with that crowding), and nothing in 14. With O₂ or O₃ as the only co-reactant, all 12 processes of Co, Cu, Ni and W really gave oxides, but it gave the metal in 7. It was off by a mean 122 K (23% of the absolute temperature; +89 K with its sign) in 11 lowest reported temperatures of growth, most of all on the nitrides, against 79 K for guessing their median. In 11 temperatures of decomposition, many only bounds and none on Cu or Ni, it was off by 264 K (51%; +264 K), or 135 K (26%; +84 K) with graphite, against 66 K. Those figures count as 650 °C the 2 that didn't grow below that, and the 7 that didn't decompose (1 with graphite)."], "members": [{"member": "Ru(0001)", "note": "No temperature can be given in RPBE. With shared crowding, 623 K. The precursor's carbon has no sink in the model's main runs, so any that stays shuts the face, and limits the growth by assumption. A lack of deposition by the precursor alone, or a window's upper end, is therefore no sign that it's stable. In the other limit, if its carbon can also become graphite with no barrier, which may be too easy, the precursor alone first goes on depositing at 375 °C in rev-vdW-DF2. Only bare C atoms and chains become graphite, so any other fragments can jam the face, and delay that by over 100 K.", "rev-vdW-DF2": 648.0, "r²SCAN+rVV10": 673.0, "optB88-vdW": 623.0}, {"member": "Ru(10-11)", "note": "No temperature can be given in RPBE. The precursor's carbon has no sink in the model's main runs, so any that stays shuts the face, and limits the growth by assumption. A lack of deposition by the precursor alone, or a window's upper end, is therefore no sign that it's stable. In the other limit, if its carbon can also become graphite with no barrier, which may be too easy, the precursor alone first goes on depositing at 325 °C in rev-vdW-DF2. Only bare C atoms and chains become graphite, so any other fragments can jam the face, and delay that by over 100 K.", "rev-vdW-DF2": 598.0, "r²SCAN+rVV10": 623.0, "optB88-vdW": 598.0}, {"member": "Ru(10-15)", "note": "In the model all sites are alike, and each fragment and top has the best place that was found, so on this face every site can act as the step's edge, and the terraces have no paths of their own. As the precursor lands, a ligand already lets go of much of its hold on the metal, so its binding includes that, and its first barriers aren't those of the whole molecule. Whether a search finds such a form is partly chance, and can make similar precursors' binding differ by over 2 eV. The precursor's carbon has no sink in the model's main runs, so any that stays shuts the face, and limits the growth by assumption. A lack of deposition by the precursor alone, or a window's upper end, is therefore no sign that it's stable. In the other limit, if its carbon can also become graphite with no barrier, which may be too easy, the precursor alone first goes on depositing at 300 °C in rev-vdW-DF2. Only bare C atoms and chains become graphite, so any other fragments can jam the face, and delay that by over 100 K.", "rev-vdW-DF2": 573.0, "r²SCAN+rVV10": 623.0, "optB88-vdW": 573.0, "RPBE": 573.0}], "agreement": {"margin": 25.0, "all methods but RPBE": {"on_each_member's_sign": {"agree": 3, "disagree": 0}, "on_each_pair's_order": {"agree": 1, "disagree": 0, "too_close_to_tell": 2}}, "all methods": {"on_each_member's_sign": {"agree": 3, "disagree": 0}, "on_each_pair's_order": {"agree": 1, "disagree": 0, "too_close_to_tell": 2}}, "r²SCAN+rVV10 against rev-vdW-DF2": {"on_each_member's_sign": {"agree": 3, "disagree": 0}, "on_each_pair's_order": {"agree": 2, "disagree": 0, "too_close_to_tell": 1}, "mean_difference": 33.3, "mean_absolute_difference_as_percent_of_the_mean_size": 5.5, "mean_absolute_difference_in_changes_between_members_as_percent_of_their_mean_size": 33.3}, "optB88-vdW against rev-vdW-DF2": {"on_each_member's_sign": {"agree": 3, "disagree": 0}, "on_each_pair's_order": {"agree": 1, "disagree": 0, "too_close_to_tell": 2}, "mean_difference": -8.33, "mean_absolute_difference_as_percent_of_the_mean_size": 1.4, "mean_absolute_difference_in_changes_between_members_as_percent_of_their_mean_size": 33.3}}}, {"quantity": "the width of the film's window of self-limited growth up to 400 °C, in K (25 for each temperature in it)", "methods_and_checks": ["Our own mean-field simulations of thermal ALD on one face of the film, every 25 °C from 50 to 650 °C, with rate constants from plane-wave DFT: rev-vdW-DF2's structures and vibrations, and each functional's single points. Doses are 10 Pa of the precursor for 2 s and 100 Pa of each co-reactant for 10 s. optB88-vdW is close kin to rev-vdW-DF2, and RPBE has no dispersion, which can give a molecule a false barrier to landing. The model has only the film's own surface and buries free carbon only where a quantity says so, so it can miss the decomposition that ends a real window. It assumes that by-products never return, so that an uphill cycle can run, that a dose of Si or B limits itself, and that just one layer of a compound film can react in a cycle, and mixes freely. It also assumes that H and a co-reactant's own species don't crowd the precursor's, though in DFT's layers they do. Many windows rest on that, so a note gives rev-vdW-DF2's value with shared crowding where it differs. Each cycle has its own list of steps, whose choice can change a carbon-bearing precursor's growth hundreds of times, and decide whether there is any. A full layer can jam, since a step's products need their whole size in it, which can give a false lack of growth. Growth can be very sensitive to those sizes: making one residue 7% smaller cut one cycle's a hundredfold, and giving fragments that differ only in H their own sizes, in place of one, moved some onsets by over 200 K, in several functionals alike. Growth counts as the film's where it's near its composition, the precursor doesn't go on depositing with its residues, and no one foreign solid stays favoured, with over one atom a nm² of its foreign elements on the face, through all the doses (in unlimited growth, the precursor's) of the last cycle, or of most of the last ones where they swing. One usually is after some dose, so a real film may be impure. Growth doesn't count as self-limited where a longer dose of the precursor, or of a co-reactant with Al or Zn, was found to raise the deposit steeply, to several layers. All four functionals put every checked deposition from a halide, a carbonyl or RuO4 too far uphill, by about half of its enthalpy's mean size, so a lack of growth, or etching, may be false even where they agree. This model missed our pass mark against published processes (70% of each outcome right, and temperatures within 50 K, better than guessing their median and 75% in order). So did an earlier version, whose cases guided its changes. It ran at its own doses, on flat faces, and is fitted to no case, but wasn't built blind to any. Growth counted, self-limited or not, at any temperature that the paper tried, unless one foreign solid stayed favoured. The figures are rev-vdW-DF2's. Its new cases are too few for a pass. Of 6 processes that grew the metal, it grew it in 3, but all of those are just old cases with one more dose. In 6 that grew an oxide or a nitride, it grew no metal, but nothing else either. For 7 precursors, its temperatures of decomposition were a mean 219 K from the published ones (42% of the absolute temperature; +162 K with its sign), or 120 K (23%; +40 K) if their carbon can become graphite, against 85 K for guessing their median. Many of the published ones are only upper bounds, and one is disputed. On the old cases, which are no test of the changes, it grew the metal in 19 of the 24 that did (RPBE in 4, and rev-vdW-DF2 in 2 if every adsorbate crowds every other), and wrongly in 3 of the 11 that didn't. It was off by 78 K (16%; +58 K) in 18 lowest reported temperatures of growth, against 47 K for guessing, and by 267 K (50%; +255 K) in 8 of decomposition, or 126 K (24%; +37 K) with graphite, against 86 K. Temperatures outside 50 to 650 °C count as those ends, and without graphite 9 of the 15 precursors didn't decompose below 650 °C. Most of the processes that grew the metal burn the ligands of Ru, Rh or Ir, and none confirms the model's growth from a chloride, or of a silicide or an aluminide. The model also missed our pass mark on published processes for Co, Cu, Ni, Pt, W and four nitrides, with no silicide or aluminide among them. They were listed beforehand, but the model was then changed after runs on closely related cycles, and a few weren't calculated. In rev-vdW-DF2 it grew the metal in 13 of 15 that did (7 if every adsorbate crowds every other, and 4 in RPBE), though two of those were only a Cu precursor's own decomposition. The count stayed at 13 until more of nitrogen's steps were added, which made it 14, but that came after these results had been seen, so the gain is no test. It grew the metal in just 2 of 12 more that had been set aside as poorer tests. It grew a conducting nitride in 2 of 10 that did, and only from 450 °C. Of 28 that gave an oxide, another nitride or nothing, it wrongly grew the conductor in 11 (4 with that crowding), and nothing in 14. With O₂ or O₃ as the only co-reactant, all 12 processes of Co, Cu, Ni and W really gave oxides, but it gave the metal in 7. It was off by a mean 122 K (23% of the absolute temperature; +89 K with its sign) in 11 lowest reported temperatures of growth, most of all on the nitrides, against 79 K for guessing their median. In 11 temperatures of decomposition, many only bounds and none on Cu or Ni, it was off by 264 K (51%; +264 K), or 135 K (26%; +84 K) with graphite, against 66 K. Those figures count as 650 °C the 2 that didn't grow below that, and the 7 that didn't decompose (1 with graphite)."], "members": [{"member": "Ru(0001)", "note": "The precursor's carbon has no sink in the model's main runs, so any that stays shuts the face, and limits the growth by assumption. A lack of deposition by the precursor alone, or a window's upper end, is therefore no sign that it's stable. In the other limit, if its carbon can also become graphite with no barrier, which may be too easy, the precursor alone first goes on depositing at 375 °C in rev-vdW-DF2. Only bare C atoms and chains become graphite, so any other fragments can jam the face, and delay that by over 100 K.", "rev-vdW-DF2": 0.0, "r²SCAN+rVV10": 0.0, "optB88-vdW": 0.0, "RPBE": 0.0}, {"member": "Ru(10-11)", "note": "The precursor's carbon has no sink in the model's main runs, so any that stays shuts the face, and limits the growth by assumption. A lack of deposition by the precursor alone, or a window's upper end, is therefore no sign that it's stable. In the other limit, if its carbon can also become graphite with no barrier, which may be too easy, the precursor alone first goes on depositing at 325 °C in rev-vdW-DF2. Only bare C atoms and chains become graphite, so any other fragments can jam the face, and delay that by over 100 K.", "rev-vdW-DF2": 0.0, "r²SCAN+rVV10": 0.0, "optB88-vdW": 0.0, "RPBE": 0.0}, {"member": "Ru(10-15)", "note": "In the model all sites are alike, and each fragment and top has the best place that was found, so on this face every site can act as the step's edge, and the terraces have no paths of their own. As the precursor lands, a ligand already lets go of much of its hold on the metal, so its binding includes that, and its first barriers aren't those of the whole molecule. Whether a search finds such a form is partly chance, and can make similar precursors' binding differ by over 2 eV. The precursor's carbon has no sink in the model's main runs, so any that stays shuts the face, and limits the growth by assumption. A lack of deposition by the precursor alone, or a window's upper end, is therefore no sign that it's stable. In the other limit, if its carbon can also become graphite with no barrier, which may be too easy, the precursor alone first goes on depositing at 300 °C in rev-vdW-DF2. Only bare C atoms and chains become graphite, so any other fragments can jam the face, and delay that by over 100 K.", "rev-vdW-DF2": 0.0, "r²SCAN+rVV10": 0.0, "optB88-vdW": 0.0, "RPBE": 0.0}], "agreement": {"margin": 25.0, "all methods but RPBE": {"on_each_member's_sign": {"agree": 0, "disagree": 0, "too_close_to_tell": 3}, "on_each_pair's_order": {"agree": 0, "disagree": 0, "too_close_to_tell": 3}}, "all methods": {"on_each_member's_sign": {"agree": 0, "disagree": 0, "too_close_to_tell": 3}, "on_each_pair's_order": {"agree": 0, "disagree": 0, "too_close_to_tell": 3}}, "r²SCAN+rVV10 against rev-vdW-DF2": {"on_each_member's_sign": {"agree": 0, "disagree": 0, "too_close_to_tell": 3}, "on_each_pair's_order": {"agree": 0, "disagree": 0, "too_close_to_tell": 3}, "mean_difference": 0.0, "mean_absolute_difference_as_percent_of_the_mean_size": null, "mean_absolute_difference_in_changes_between_members_as_percent_of_their_mean_size": null}, "optB88-vdW against rev-vdW-DF2": {"on_each_member's_sign": {"agree": 0, "disagree": 0, "too_close_to_tell": 3}, "on_each_pair's_order": {"agree": 0, "disagree": 0, "too_close_to_tell": 3}, "mean_difference": 0.0, "mean_absolute_difference_as_percent_of_the_mean_size": null, "mean_absolute_difference_in_changes_between_members_as_percent_of_their_mean_size": null}, "RPBE against rev-vdW-DF2": {"on_each_member's_sign": {"agree": 0, "disagree": 0, "too_close_to_tell": 3}, "on_each_pair's_order": {"agree": 0, "disagree": 0, "too_close_to_tell": 3}, "mean_difference": 0.0, "mean_absolute_difference_as_percent_of_the_mean_size": null, "mean_absolute_difference_in_changes_between_members_as_percent_of_their_mean_size": null}}}]}